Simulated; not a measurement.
{"series": "Wet etching by HF with H₃PO₄, with 3 further water molecules: B–OSi(OH)₃, with OH or F on the centre", "what_changes": "the number of F groups on the centre", "about": "These values are gathered from the members' own records, and the series may have further members that aren't given here. A pair of members is compared in the methods that have both. The methods disagree on it if two put it in opposite orders, each by more than any stated margin, and it's otherwise too close to tell if one is within that margin. Signs are counted likewise. A percentage is null where the mean size is within the margin. Agreement between methods doesn't show that they're right.", "quantities": [{"quantity": "the free-energy barrier at 25 °C, in kJ/mol, as the largest rise from the separate reactants, their complex or an intermediate", "methods_and_checks": ["Each cluster is a free molecule, whose name gives the bond that breaks after a dash, or as atoms 1 and 2 of its SMILES, and one step's rate isn't a film's etch rate. The functionals' values are def2-TZVPD single points by PySCF 2.15.1, in SMD water unless another continuum is named, on B3LYP-D4's structures, which a learned potential proposed, and with B3LYP-D4's vibrations. Any CCSD(T) is Psi4 1.11's DLPNO, with MP2's correction to the basis limit and ωB97M-V's solvation. The separate reactants are the cluster alone, and the etchant with its waters, each at 1 mol/L but for water, which is pure. Every method's barrier is along the path whose top is the lowest found by ωB97M-V, though it may start from a minimum beside that path, and every method's highest free energy is on that same path, which needn't be the lowest by the other methods. These calculations missed their check against measurements. ωB97M-V's barriers are 13 kJ/mol (17%) off on average for molecules in water, and order 49 of 53 clearly different pairs rightly, but its differences are about as far off as the measured ones are large. Against films' etch rates it's 27 kJ/mol (30%) off for Si, Ge and their compounds, and 44 (54%) too low for metals' oxides. It orders only 24 of 35 clear pairs of films rightly, and wrongly makes nitride faster than silica in dilute HF, and Ge slower than Si in H₂O₂.", "The etchant's parts start together, and the cost of bringing them together from a dilute bath is left out."], "members": [{"member": "B(OH)₂–OSi(OH)₃", "note": "Associative. Its zero leaves out the coming together of HF and H₃PO₄ from a dilute bath, whose free energy is +3 kJ/mol by ωB97M-V at 1 mol/L, from three waters round each.", "ωB97M-V": 50.3, "PBE0-D3(BJ)": 50.4, "r²SCAN-D4": 47.8, "LC-ωPBE-D3(BJ)": 54.9, "ωB97M-V in C-PCM": 56.9}, {"member": "B(OH)F–OSi(OH)₃", "note": "Associative. Its zero leaves out the coming together of HF and H₃PO₄ from a dilute bath, whose free energy is +3 kJ/mol by ωB97M-V at 1 mol/L, from three waters round each. Its record lists a doubt.", "ωB97M-V": 47.7, "PBE0-D3(BJ)": 48.5, "r²SCAN-D4": 50.0, "LC-ωPBE-D3(BJ)": 53.4, "ωB97M-V in C-PCM": 43.8}, {"member": "BF₂–OSi(OH)₃", "note": "Associative. Its zero leaves out the coming together of HF and H₃PO₄ from a dilute bath, whose free energy is +3 kJ/mol by ωB97M-V at 1 mol/L, from three waters round each. Its record lists a doubt.", "ωB97M-V": 81.7, "PBE0-D3(BJ)": 86.1, "r²SCAN-D4": 86.1, "LC-ωPBE-D3(BJ)": 87.9, "ωB97M-V in C-PCM": 83.2}], "agreement": {"margin": 4.0, "all methods": {"on_each_member's_sign": {"agree": 3, "disagree": 0}, "on_each_pair's_order": {"agree": 2, "disagree": 0, "too_close_to_tell": 1}}, "PBE0-D3(BJ) against ωB97M-V": {"on_each_member's_sign": {"agree": 3, "disagree": 0}, "on_each_pair's_order": {"agree": 2, "disagree": 0, "too_close_to_tell": 1}, "mean_difference": 1.77, "mean_absolute_difference_as_percent_of_the_mean_size": 2.9, "mean_absolute_difference_in_changes_between_members_as_percent_of_their_mean_size": 12.6}, "r²SCAN-D4 against ωB97M-V": {"on_each_member's_sign": {"agree": 3, "disagree": 0}, "on_each_pair's_order": {"agree": 2, "disagree": 0, "too_close_to_tell": 1}, "mean_difference": 1.4, "mean_absolute_difference_as_percent_of_the_mean_size": 5.1, "mean_absolute_difference_in_changes_between_members_as_percent_of_their_mean_size": 20.3}, "LC-ωPBE-D3(BJ) against ωB97M-V": {"on_each_member's_sign": {"agree": 3, "disagree": 0}, "on_each_pair's_order": {"agree": 2, "disagree": 0, "too_close_to_tell": 1}, "mean_difference": 5.5, "mean_absolute_difference_as_percent_of_the_mean_size": 9.2, "mean_absolute_difference_in_changes_between_members_as_percent_of_their_mean_size": 4.7}, "ωB97M-V in C-PCM against ωB97M-V": {"on_each_member's_sign": {"agree": 3, "disagree": 0}, "on_each_pair's_order": {"agree": 2, "disagree": 0, "too_close_to_tell": 1}, "mean_difference": 1.4, "mean_absolute_difference_as_percent_of_the_mean_size": 6.7, "mean_absolute_difference_in_changes_between_members_as_percent_of_their_mean_size": 30.9}}}, {"quantity": "the path's highest free energy above the separate reactants at 25 °C, in kJ/mol", "methods_and_checks": ["Each cluster is a free molecule, whose name gives the bond that breaks after a dash, or as atoms 1 and 2 of its SMILES, and one step's rate isn't a film's etch rate. The functionals' values are def2-TZVPD single points by PySCF 2.15.1, in SMD water unless another continuum is named, on B3LYP-D4's structures, which a learned potential proposed, and with B3LYP-D4's vibrations. Any CCSD(T) is Psi4 1.11's DLPNO, with MP2's correction to the basis limit and ωB97M-V's solvation. The separate reactants are the cluster alone, and the etchant with its waters, each at 1 mol/L but for water, which is pure. Every method's barrier is along the path whose top is the lowest found by ωB97M-V, though it may start from a minimum beside that path, and every method's highest free energy is on that same path, which needn't be the lowest by the other methods. These calculations missed their check against measurements. ωB97M-V's barriers are 13 kJ/mol (17%) off on average for molecules in water, and order 49 of 53 clearly different pairs rightly, but its differences are about as far off as the measured ones are large. Against films' etch rates it's 27 kJ/mol (30%) off for Si, Ge and their compounds, and 44 (54%) too low for metals' oxides. It orders only 24 of 35 clear pairs of films rightly, and wrongly makes nitride faster than silica in dilute HF, and Ge slower than Si in H₂O₂.", "The etchant's parts start together, and the cost of bringing them together from a dilute bath is left out."], "members": [{"member": "B(OH)₂–OSi(OH)₃", "ωB97M-V": 50.3, "PBE0-D3(BJ)": 46.6, "r²SCAN-D4": 40.0, "LC-ωPBE-D3(BJ)": 54.3, "ωB97M-V in C-PCM": 56.9}, {"member": "B(OH)F–OSi(OH)₃", "ωB97M-V": 33.6, "PBE0-D3(BJ)": 32.3, "r²SCAN-D4": 24.4, "LC-ωPBE-D3(BJ)": 37.3, "ωB97M-V in C-PCM": 33.0}, {"member": "BF₂–OSi(OH)₃", "ωB97M-V": 39.2, "PBE0-D3(BJ)": 39.8, "r²SCAN-D4": 35.5, "LC-ωPBE-D3(BJ)": 43.4, "ωB97M-V in C-PCM": 48.1}], "agreement": {"margin": 4.0, "all methods": {"on_each_member's_sign": {"agree": 3, "disagree": 0}, "on_each_pair's_order": {"agree": 3, "disagree": 0}}, "PBE0-D3(BJ) against ωB97M-V": {"on_each_member's_sign": {"agree": 3, "disagree": 0}, "on_each_pair's_order": {"agree": 3, "disagree": 0}, "mean_difference": -1.47, "mean_absolute_difference_as_percent_of_the_mean_size": 4.5, "mean_absolute_difference_in_changes_between_members_as_percent_of_their_mean_size": 25.7}, "r²SCAN-D4 against ωB97M-V": {"on_each_member's_sign": {"agree": 3, "disagree": 0}, "on_each_pair's_order": {"agree": 3, "disagree": 0}, "mean_difference": -7.73, "mean_absolute_difference_as_percent_of_the_mean_size": 18.8, "mean_absolute_difference_in_changes_between_members_as_percent_of_their_mean_size": 39.5}, "LC-ωPBE-D3(BJ) against ωB97M-V": {"on_each_member's_sign": {"agree": 3, "disagree": 0}, "on_each_pair's_order": {"agree": 3, "disagree": 0}, "mean_difference": 3.97, "mean_absolute_difference_as_percent_of_the_mean_size": 9.7, "mean_absolute_difference_in_changes_between_members_as_percent_of_their_mean_size": 3.0}, "ωB97M-V in C-PCM against ωB97M-V": {"on_each_member's_sign": {"agree": 3, "disagree": 0}, "on_each_pair's_order": {"agree": 3, "disagree": 0}, "mean_difference": 4.97, "mean_absolute_difference_as_percent_of_the_mean_size": 13.1, "mean_absolute_difference_in_changes_between_members_as_percent_of_their_mean_size": 56.9}}}]}